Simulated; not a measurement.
{"series": "Adsorption of the β-diketones on a free monolayer of MoS₂", "what_changes": "the end groups", "about": "These values are gathered from the members' own records, and the series may have further members that aren't given here. A pair of members is compared in the methods that have both. The methods disagree on it if two put it in opposite orders, each by more than any stated margin, and it's otherwise too close to tell if one is within that margin. Signs are counted likewise. A percentage is null where the mean size is within the margin. Agreement between methods doesn't show that they're right.", "quantities": [{"quantity": "adsorption energy, in eV", "methods_and_checks": ["Plane-wave PAW DFT, with one adsorbate in a periodic slab's cell. A learned potential proposed the poses, r²SCAN+rVV10 relaxed the best, and the other functionals took its lowest structure, which they relaxed again on metals and left as it was elsewhere, so another form may be lower in them. Each value is for the lowest structure found in which the adsorbate stays whole, counted from the clean slab and the free adsorbate, and is negative for binding. A member that reacted in every start, or in effect in its lowest structure, is missing. Reactions weren't searched for and no barrier was calculated, so a member with no remark on a lower product may be only metastable too. Members can also differ in their cell, as each one's coverage shows, and unlike surfaces in their slab's thickness and in how fully they're ended."], "members": [{"member": "Hacac", "note": "0.7 per nm²; no bond to the surface; its class is unchecked against measurements", "r²SCAN+rVV10": -0.54, "rev-vdW-DF2": -0.51, "RPBE-D3": -0.55, "HSE06-D3": -0.7, "ωB97M-V": -0.66}, {"member": "Htfac", "note": "0.7 per nm²; no bond to the surface; its class is unchecked against measurements", "r²SCAN+rVV10": -0.55, "rev-vdW-DF2": -0.5, "RPBE-D3": -0.5, "HSE06-D3": -0.67, "ωB97M-V": -0.66}, {"member": "Hhfac", "note": "0.7 per nm²; no bond to the surface; its class is unchecked against measurements", "r²SCAN+rVV10": -0.58, "rev-vdW-DF2": -0.5, "RPBE-D3": -0.45, "HSE06-D3": -0.63, "ωB97M-V": -0.66}], "agreement": {"margin": 0.05, "all methods": {"on_each_member's_sign": {"agree": 3, "disagree": 0}, "on_each_pair's_order": {"agree": 0, "disagree": 0, "too_close_to_tell": 3}}, "rev-vdW-DF2 against r²SCAN+rVV10": {"on_each_member's_sign": {"agree": 3, "disagree": 0}, "on_each_pair's_order": {"agree": 0, "disagree": 0, "too_close_to_tell": 3}, "mean_difference": 0.0533, "mean_absolute_difference_as_percent_of_the_mean_size": 9.6, "mean_absolute_difference_in_changes_between_members_as_percent_of_their_mean_size": null}, "RPBE-D3 against r²SCAN+rVV10": {"on_each_member's_sign": {"agree": 3, "disagree": 0}, "on_each_pair's_order": {"agree": 0, "disagree": 0, "too_close_to_tell": 3}, "mean_difference": 0.0567, "mean_absolute_difference_as_percent_of_the_mean_size": 11.4, "mean_absolute_difference_in_changes_between_members_as_percent_of_their_mean_size": null}, "HSE06-D3 against r²SCAN+rVV10": {"on_each_member's_sign": {"agree": 3, "disagree": 0}, "on_each_pair's_order": {"agree": 0, "disagree": 0, "too_close_to_tell": 3}, "mean_difference": -0.11, "mean_absolute_difference_as_percent_of_the_mean_size": 19.8, "mean_absolute_difference_in_changes_between_members_as_percent_of_their_mean_size": null}, "ωB97M-V against r²SCAN+rVV10": {"on_each_member's_sign": {"agree": 3, "disagree": 0}, "on_each_pair's_order": {"agree": 0, "disagree": 0, "too_close_to_tell": 3}, "mean_difference": -0.103, "mean_absolute_difference_as_percent_of_the_mean_size": 18.6, "mean_absolute_difference_in_changes_between_members_as_percent_of_their_mean_size": null}}}]}